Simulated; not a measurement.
{"reaction": "MoCl5 + H2O2 → Mo(OOH)Cl4 + HCl", "what": "Protolysis in the gas: the OOH of H2O2 takes the place of Cl on Mo, and that leaves with its H.", "about": "One reaction of two uncharged molecules in the gas. The first is a precursor for atomic layer or chemical vapour deposition, a fragment of one or the product of its earlier exchanges, and the other a co-reactant, etchant, by-product or radical that it may meet. Such reactions run where doses overlap, and are only analogues of those on a surface. The reaction was listed by rule, so the same pair may react faster in another way, and its molecules may never have been made. Each is taken as a monomer, though some, such as BH3 and many of Al's, dimerise. Formulas show which atoms are joined, and no multiple bonds.", "method": {"program": "PySCF 2.15.1, in Gaussian basis sets with density fitting. Elements beyond Kr have scalar-relativistic core potentials, and lighter ones no relativity.", "search": "The learned potential OrbMol-v2 searched each molecule's shapes, conformers and spins. It sought the path from random guesses with the bonds half made, and by drawing the free molecules together, and followed each saddle down on both sides. Isomers of one complex are taken to interconvert freely.", "structures": "The lowest few forms of each molecule and the lowest path's saddles were relaxed in ωB97X-D3(BJ), in def2-TZVP with def2-SVP on C and H. So were that path's intermediates, and the reactants' complex and the deepest one where the potential binds them by over 34 kJ/mol, in one whole spin. That functional also gave the harmonic vibrations (by finite differences), the dipoles, the Mayer bond orders and the Hirshfeld charges, whose free atoms are spherical, spin-restricted Hartree–Fock ones.", "energies": "Single points on those structures in def2-TZVPD, with no counterpoise correction. ωB97M-V is the main method, and each molecule has the spin that is lowest in it. Open shells are unrestricted, and so is a singlet saddle, pair's complex or molecule with a partly filled d shell, where ωB97X-D3(BJ) finds that lower. Those states were tested for stability only in that functional, from which the others start. The d⁰ molecules of Cr, Ru and Os were tested too, unless a doubt says otherwise, but are taken as open shells only where all four functionals prefer that by 8 kJ/mol or more, since exact exchange favours it. Other singlet molecules are restricted and untested. r²SCAN has no exact exchange, and usually puts barriers too low. Spin–orbit coupling is left out, but for the levels of free O, OH and halogen atoms, which are from separate first-order PBE0 runs in our DFT code.", "CCSD(T)": "On restricted Hartree–Fock orbitals with a frozen core, in def2-TZVPP, plus MP2's change on going to def2-QZVPP. It isn't extrapolated to a complete basis. Transition metals' outer s and p shells, and the d shells of Ga to Br and In to I, are correlated in these valence bases with no counterpoise correction, which overbinds their saddles and complexes (by up to 26 kJ/mol, or 39%, in a few tests in MP2).", "thermal_terms": "Ideal gases at 1 bar, of rigid rotors with unscaled harmonic vibrations, each in one conformer. The entropy of modes under about 100 cm⁻¹ is damped by Grimme's formula. All the methods share these terms.", "rates": "Transition-state theory from the free reactants over each saddle, with Eckart's tunnelling. That is in series with their meeting, as hard spheres 5 Å across, and with the products' parting, by detailed balance with such a meeting (or for a single product, with its falling apart at kT/h). They're forward rates, in the limit of high pressure, with any complex in a steady state. An error of 10 kJ/mol changes one eightfold at 300 °C. The shared entropies' error can be tenfold too, and isn't in the spread."}, "known_errors": ["Against measurements on small molecules, ωB97M-V missed three of our five marks. Its reaction enthalpies are off by 7 kJ/mol on average (8%) in 27 cases with no transition metal, which passed, and by 20 (24%) in 14 with one, which missed. Its 16 rates of abstraction are off threefold on average, which passed. Its 12 other rates are off twentyfold, and their changes between like cases by 106%, which missed. The worst are its only two of transition metals: Ti(NMe2)4 with NH3 is ten million times too slow, for no known reason, and Fe(CO)4 with H2, which changes spin, 20,000 times too fast. Its 20 activation energies are off by 7 kJ/mol (42%), which missed. In that order CCSD(T), which lacks that Ti case, is off by 6%, 16%, elevenfold, eightfold and 21%. Four more cases have no calculated rate. Nearly all the rates are of silanes and germanes, and none is of Mo, W, Ru, Rh or Ir, nor of an exchange between centres, a silylation, an addition to an oxo or a transfer of O.", "In 47 random cases with a rate, most of them small, a separate search from other random starts gave one over ten times higher in 1 (2%), by 300,000 times, and over ten times lower in 2.", "DFT refines only the potential's lowest saddle for a stage, unless that fails. "], "molecules": {"MoCl5": {"spin": "doublet", "reacting_bonds": ["Mo–Cl 2.28 Å, order 1.13"], "charges_e": ["Mo +0.65"], "dipole_D": 1.23, "symmetry_number": 2}, "H2O2": {"spin": "singlet", "reacting_bonds": ["H–O 0.97 Å, order 0.98"], "dipole_D": 1.85, "symmetry_number": 2}, "Mo(OOH)Cl4": {"spin": "doublet", "reacting_bonds": ["Mo–O 1.88 Å, order 0.98; summed over that group's 2 donor atoms, 1.32"], "charges_e": ["Mo +0.69"], "dipole_D": 1.86, "symmetry_number": 1}, "HCl": {"spin": "singlet", "reacting_bonds": ["H–Cl 1.28 Å, order 0.99"], "dipole_D": 1.26, "symmetry_number": 1}}, "reaction_enthalpy_at_298_K_kJ_mol": {"ωB97M-V": -29.7, "PW6B95-D3(BJ)": -21.5, "PBE0-D3(BJ)": -20.5, "r²SCAN-D4": -35.6, "CCSD(T)": -26.8, "range": "15.1 kJ/mol, 56% of their mean size", "signs": "agree"}, "of_which_zero_point_kJ_mol": -8.0, "reaction_entropy_at_298_K_J_mol_K": -22.4, "ωB97M-V_reaction_free_energy_at_1_bar_kJ_mol": {"100 °C": -21.4, "200 °C": -19.5, "300 °C": -17.8, "400 °C": -16.1}, "paths": [{"whole_spin": "doublet", "tries": 224, "path": "The lowest found. A lower one may exist.", "stages": [{"saddle_between": "the reactants' complex and the products' complex, by descents in DFT", "imaginary_mode_cm-1": "835i", "enthalpy_over_the_free_reactants_at_298_K_kJ_mol": {"ωB97M-V": 18.5, "PW6B95-D3(BJ)": 19.7, "PBE0-D3(BJ)": 11.8, "r²SCAN-D4": -6.1, "CCSD(T)": 20.6, "range": "26.7 kJ/mol, 174% of their mean size", "signs": "differ"}, "of_which_zero_point_kJ_mol": -9.3, "entropy_at_298_K_J_mol_K": -169.7, "parting": ["Mo–Cl 2.62 Å, order 0.57", "H–O 1.36 Å, order 0.26"], "forming": ["Mo–O 2.00 Å, order 0.72; summed over that group's 2 donor atoms, 0.80", "H–Cl 1.44 Å, order 0.65"], "charge_on_the_first_reactants_atoms_e": 0.03, "spin_on_them": 1.0, "structure_Å": "Mo 0.00 0.00 0.00; Cl 1.92 0.55 0.94; Cl 0.46 -1.02 -1.90; Cl -2.50 -0.49 -0.61; Cl 0.00 -2.00 1.19; Cl -0.21 2.05 -0.93; O -1.27 0.62 1.41; H -2.30 0.12 0.67; O -1.13 0.25 2.77; H -0.87 -0.70 2.70"}], "lowest_complexes_found": [{"what": "the reactants' complex", "enthalpy_over_the_free_reactants_at_298_K_kJ_mol": {"ωB97M-V": -56.1, "PW6B95-D3(BJ)": -52.8, "PBE0-D3(BJ)": -51.2, "r²SCAN-D4": -57.2, "range": "6.0 kJ/mol, 11% of their mean size", "signs": "agree"}, "entropy_at_298_K_J_mol_K": -162.6, "parting": ["Mo–Cl 2.32 Å, order 1.01", "H–O 0.98 Å, order 0.93"], "forming": ["Mo–O 2.36 Å, order 0.33; summed over that group's 2 donor atoms, 0.36", "H–Cl 2.26 Å, order 0.07"], "charge_on_the_first_reactants_atoms_e": -0.1, "spin_on_them": 1.0}]}], "rates": {"°C": [100, 200, 300, 400], "log10_rate_constant_cm3_per_molecule_and_s": {"ωB97M-V": [-17.7, -17.0, -16.6, -16.2], "PW6B95-D3(BJ)": [-17.8, -17.2, -16.7, -16.3], "PBE0-D3(BJ)": [-16.7, -16.3, -15.9, -15.7], "r²SCAN-D4": [-14.4, -14.4, -14.4, -14.3], "CCSD(T)": [-18.0, -17.3, -16.8, -16.4], "range": [3.6, 2.9, 2.4, 2.1]}, "ωB97M-V_log10_chance_per_collision": [-8.3, -7.7, -7.3, -6.9], "ωB97M-V_limited_at_300_°C_by": "a saddle", "ωB97M-V_tunnelling_factor_at_the_highest_saddle": [1.6, 1.3, 1.2, 1.2]}, "run_times": ["search over shapes, conformers and spins, with the learned potential OrbMol-v2, 4 runs (2 to 8 atoms): 10 to 28 s each on 4 vCPUs (AMD EPYC, Intel Xeon).", "ωB97X-D3(BJ) relaxations and vibrations, and single points in four functionals, in PySCF, 2 runs (6 to 8 atoms): 1,621 to 2,485 s each on 16 vCPUs (AMD EPYC).", "ωB97X-D3(BJ) relaxations and vibrations, and single points in four functionals, in PySCF, 2 runs (2 to 4 atoms): 8 to 23 s each on 4 vCPUs (AMD EPYC).", "search for a reaction's path, with the learned potential OrbMol-v2, 2 runs (10 atoms): 230 to 485 s each on 16 vCPUs (AMD EPYC).", "ωB97X-D3(BJ) saddle search and vibrations, and single points in four functionals, in PySCF (10 atoms): 3,853 s on 16 vCPUs (AMD EPYC).", "ωB97X-D3(BJ) relaxation of a complex, its vibrations, and single points in four functionals, in PySCF (10 atoms): 2,633 s on 16 vCPUs (AMD EPYC).", "CCSD(T) in a triple-zeta basis, and MP2 in that and a quadruple-zeta one, in PySCF, 2 runs (8 to 10 atoms): 6,193 to 11,027 s each on 32 vCPUs (AMD EPYC, Intel Xeon).", "CCSD(T) in a triple-zeta basis, and MP2 in that and a quadruple-zeta one, in PySCF (6 atoms): 2,445 s on 16 vCPUs (AMD EPYC).", "CCSD(T) in a triple-zeta basis, and MP2 in that and a quadruple-zeta one, in PySCF, 2 runs (2 to 4 atoms): 4 to 10 s each on 4 vCPUs (AMD EPYC)."]}